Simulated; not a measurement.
{"material": "Fm-3m NiSi₂(111) on Pbcn AlTaO₄(010)", "family": "metals on semiconductors and insulators", "design": {"substrate": "AlTaO4", "film": "NiSi2", "fit": 1}, "method": "One abrupt interface between two stoichiometric slabs in vacuum, at 0 K, with the film strained to the substrate. Indices are on the axes of each space group's standard setting. Each crystal was relaxed beforehand in r²SCAN+rVV10 in VASP. The learned potential PET-MAD ranked its faces and endings, and with D3 chose the arrangement, and but for magnetic metals and some other magnets set the film's thinning and inner displacements and each slab's far face, which DFT holds as they are. r²SCAN+rVV10 in our DFT code (PAW, 480 eV, dipole correction) relaxed up to 6 Å on each side of the interface, and the same atoms of each slab alone, for up to three pairs of endings. The values are those of the pair with the highest work of separation less the cost of its two cuts, which is the potential's less what the bare slabs gain in DFT. Band edges are those of the unstrained bulk crystals in HSE06, plus any spin–orbit shift from r²SCAN in VASP, lined up by the atoms' potentials in each slab's middle, and followed to the interface along any field there.", "check_against_measurements": {"summary": "The barriers were compared with published measurements on 249 pairs, whatever face was measured and with a pair's two barriers related by its measured gap, and were 0.45 eV off for electrons and 0.53 for holes (root mean square), with the largest misses on wide gaps. Their differences between two substrates under one metal beat predicting none, though for electrons only narrowly without the gaps of over 5 eV, but those between two metals on one substrate didn't: they were 0.44 eV off against 0.38, though 70% of those measured at 0.2 eV or more had the right sign. The works were compared with those of 62 pairs, mostly from liquid drops on ceramics or glass and then raised by 28% (the median by which the solid metals' calculated surface energies exceed their liquids' measured surface tensions), and were 0.76 J/m² too high on average, most of all on nitrides, SiC and diamond, and their differences were worse than predicting none (1.04 against 0.54 J/m²). The dipole is unchecked. Where two metals' barriers were calculated to differ by 0.65 eV or more, the measured difference was typically a third of that, so a ranking of metals is the calculation's, and may not hold in real contacts. The 25 electron barriers that were calculated at 0.6 eV or less, with 1.5 eV or more for holes, were 0.5 eV too low on average. About a fifth of the library was added after this comparison: most of its magnets, ordered alloys and semimetals, every crystal of over 24 atoms, and those with Pr, Nd or a noble gas. Eleven electron barriers with those metals, seven of them Cr's, were then 0.77 eV off, or 0.43 without Cr on BN, which was 2.2 eV too low. Three more were stopped unfinished.", "properties": {"electron barrier": {"bar": "missed, with an error in a change of substrate of 0.63 eV, against a bar of 0.40 and 1.31 for predicting no change", "least_change_taken_as_resolved": "0.65 eV"}, "hole barrier": {"bar": "missed, with an error in a change of substrate of 0.80 eV, against a bar of 0.40 and 1.71 for predicting no change", "least_change_taken_as_resolved": "0.8 eV"}}, "failed": {"a barrier's change between two metals on one substrate": "an error of 0.44 eV, against a bar of 0.40 and 0.38 for predicting no change", "work of separation": "an error in a change of 1.04 J/m², against a bar of 0.45 and 0.54 for predicting no change"}}, "known_limit": "Against measurements of liquid metals on crystals with a gap, this method's works of separation did worse than predicting no change. They are those of ideal, clean faces, and can be many times the measured ones, above all on diamond, SiC and nitrides.", "warnings": ["Nothing tests how far the two crystals would react in time, or whether this interface could be grown. Other faces, endings or oxygen contents can give very different values."], "caution": "Some of these results are doubtful; see the notes after them.", "substrate": {"formula": "AlTaO4", "space_group": "Pbcn", "lattice_lengths_A": [4.462, 11.259, 4.749], "face": "(010)", "cells_in_the_ending": 1, "outer_planes_before_relaxing": "AlO₂, TaO₂ at 1.4 Å, TaO₂ at 2.9 Å", "on_the_relaxed_bare_face": "each element's outermost atom lies at a depth of 0.0 Å for O, 0.4 Å for Al and 1.2 Å for Ta", "hse06_gap_eV": 4.98, "r2scan_rvv10_gap_without_spin_orbit_coupling_eV": 3.94, "spin_orbit_coupling_included": true, "bare_ionisation_energy_eV": 7.74, "bare_electron_affinity_eV": 2.75}, "film": {"formula": "NiSi2", "space_group": "Fm-3m", "lattice_lengths_A": [5.375, 5.375, 5.375], "face": "(111)", "cells_in_the_ending": 1, "outer_planes_before_relaxing": "Si, Ni at 0.8 Å, Si at 1.6 Å", "on_the_relaxed_bare_face": "each element's outermost atom lies at a depth of 0.0 Å for Si and 0.7 Å for Ni", "note": "The lattice lengths are the unstrained crystal's, and the bare levels the strained film's.", "bare_work_function_eV": 4.74}, "fit": "5 cells of NiSi₂(111) on 3 of AlTaO₄(010), with [1-21] along [10-1], in 63.6 Å² and 204 atoms; the film is strained by +4.6% and −2.8% in the plane and −0.3% along its normal", "values": {"electron_barrier_eV": 0.3, "hole_barrier_eV": 4.68, "work_of_separation_J_per_m2": 0.95, "shortest_distance_across_A": 1.8, "interface_dipole_eV": 1.68}, "standard_errors": {"electron_barrier_eV": 0.2, "hole_barrier_eV": 0.2, "interface_dipole_eV": 0.2}, "definitions": {"electron_barrier_eV": "The substrate's conduction edge less the Fermi level.", "hole_barrier_eV": "The Fermi level less the substrate's valence edge.", "work_of_separation_J_per_m2": "The energy to part the interface into two relaxed slabs, with the film still strained.", "shortest_distance_across_A": "The shortest distance between an atom of the substrate and one of the film.", "interface_dipole_eV": "How far joining raises the film's levels against the substrate's, from where a common vacuum level puts them.", "standard_errors": "Rough allowances for tied endings, a field in a slab, charge in r²SCAN's bands or a semimetal's gap on the k-mesh. They aren't statistical, and leave out the method's own error."}, "search": ["the learned potential PET-MAD, with D3's dispersion, relaxed 32 placings, and has a work of separation of 1.34 J/m² for this one", "AlTaO₄ ends, before relaxing and in one cell of its face, in AlO₂, TaO₂ at 1.4 Å, TaO₂ at 2.9 Å", "NiSi₂ ends, before relaxing and in one cell of its face, in Si, Ni at 0.8 Å, Si at 1.6 Å"], "other_endings": [], "bonding": "shortest distance across 1.80 Å (Si–O, the film's atom first); contacts within 1.17 times their covalent radii and 0.7 Å of both atoms' shortest: Si–O 6.3 per nm² at 1.80–1.86 Å, Si–Al 1.6 per nm² at 2.37 Å, Ni–Al 3.1 per nm² at 2.74–2.75 Å", "structure": {"cell_A": [[4.462, 4.749, 0.0], [-8.925, 4.749, 0.0], [0.0, 0.0, 48.0]], "symbols": "O O Al Ta O O O O Ta Al O O O O Al Ta O O O O Ta Al O O O O Al Ta O O O O Ta Al O O O O Al Ta O O O O Ta Al O O O O Al Ta O O O O Ta Al O O O O Al Ta O O O O Ta Al O O O O Al Ta O O O O Ta Al O O O O Al Ta O O O O Ta Al O O O O Al Ta O O O O Ta Al O O O O Al Ta O O O O Ta Al O O O O Al Ta O O O O Ta Al O O O O Al Ta O O O O Ta Al O O Si Ni Si Si Ni Si Si Ni Si Si Ni Si Si Ni Si Si Ni Si Si Ni Si Si Ni Si Si Ni Si Si Ni Si Si Ni Si Si Ni Si Si Ni Si Si Ni Si Si Ni Si Si Ni Si Si Ni Si Si Ni Si Si Ni Si Si Ni Si", "substrate_atoms": 144, "positions_from_the_learned_potential_A": [[-7.74, 4.62, 7.03], [-1.18, 7.25, 7.03], [-4.46, 5.94, 7.39], [-6.69, 3.56, 8.21], [-3.5, 6.83, 8.57], [-0.96, 5.04, 8.57], [-7.69, 4.4, 9.95], [-1.24, 7.47, 9.95], [-4.46, 5.94, 10.25], [-2.23, 8.31, 11.31], [-3.27, 6.77, 11.45], [-1.19, 5.1, 11.45], [-1.19, 7.49, 12.73], [-7.73, 4.39, 12.73], [-2.23, 5.94, 12.82], [-4.46, 8.31, 13.98], [-1.22, 5.14, 14.2], [-3.24, 6.74, 14.2], [-1.01, 7.51, 15.61], [-7.91, 4.36, 15.61], [-2.23, 5.94, 15.82], [-4.46, 8.31, 16.99], [-1.04, 5.11, 17.08], [-3.42, 6.76, 17.08], [-7.89, 4.39, 18.36], [-1.04, 7.49, 18.36], [-4.46, 5.94, 18.45], [-6.69, 3.56, 19.61], [-3.45, 6.74, 19.83], [-1.01, 5.14, 19.83], [-7.7, 4.36, 21.24], [-1.22, 7.51, 21.24], [-4.46, 5.94, 21.45], [-6.69, 3.56, 22.62], [-3.27, 6.76, 22.71], [-1.19, 5.11, 22.71], [-1.19, 7.48, 24.02], [-7.73, 4.37, 24.04], [-2.22, 5.94, 24.06], [-4.49, 8.34, 25.26], [-1.21, 5.13, 25.54], [-3.21, 6.77, 25.54], [-0.96, 7.47, 26.89], [-8.08, 4.49, 27.01], [-2.21, 5.96, 27.07], [-4.63, 8.37, 28.29], [-1.15, 4.96, 28.51], [-3.19, 7.01, 28.5], [1.18, 4.62, 7.03], [-5.64, 7.25, 7.03], [0.0, 1.19, 7.39], [2.23, 3.56, 8.21], [0.96, 2.09, 8.57], [-5.43, 5.04, 8.57], [1.24, 4.4, 9.95], [-5.7, 7.47, 9.95], [-0.0, 1.19, 10.25], [2.23, 3.56, 11.31], [1.19, 2.02, 11.45], [-5.65, 5.1, 11.45], [-5.66, 7.49, 12.73], [1.19, 4.39, 12.73], [-6.69, 5.94, 12.82], [0.0, 3.56, 13.98], [-5.68, 5.14, 14.2], [1.22, 1.99, 14.2], [-5.47, 7.51, 15.61], [1.01, 4.36, 15.61], [-6.69, 5.94, 15.82], [0.0, 3.56, 16.99], [-5.5, 5.11, 17.08], [1.04, 2.01, 17.08], [1.04, 4.39, 18.36], [-5.5, 7.49, 18.36], [-0.0, 1.19, 18.45], [2.23, 3.56, 19.61], [1.01, 1.99, 19.83], [-5.47, 5.14, 19.83], [1.22, 4.36, 21.24], [-5.68, 7.51, 21.24], [-0.0, 1.19, 21.45], [2.23, 3.56, 22.62], [1.19, 2.01, 22.71], [-5.66, 5.11, 22.71], [-5.64, 7.49, 24.03], [1.18, 4.38, 24.04], [-6.7, 5.94, 24.03], [0.01, 3.52, 25.26], [-5.69, 5.13, 25.45], [1.23, 1.99, 25.42], [-5.47, 7.52, 26.94], [0.98, 4.32, 27.0], [-6.66, 5.88, 27.03], [0.02, 3.39, 28.29], [-5.59, 5.0, 28.18], [1.39, 2.11, 28.55], [-3.28, 4.62, 7.03], [-1.18, 2.5, 7.03], [0.0, 5.94, 7.39], [-2.23, 3.56, 8.21], [-3.5, 2.09, 8.57], [3.5, 5.04, 8.57], [-3.22, 4.4, 9.95], [-1.24, 2.72, 9.95], [-0.0, 5.94, 10.25], [-2.23, 3.56, 11.31], [-3.27, 2.02, 11.45], [3.27, 5.1, 11.45], [-1.19, 2.74, 12.73], [-3.27, 4.39, 12.73], [2.23, 5.94, 12.82], [-4.46, 3.56, 13.98], [3.24, 5.14, 14.2], [-3.24, 1.99, 14.2], [-1.01, 2.76, 15.61], [-3.45, 4.36, 15.61], [2.23, 5.94, 15.82], [-4.46, 3.56, 16.99], [3.42, 5.11, 17.08], [-3.42, 2.01, 17.08], [-3.42, 4.39, 18.36], [-1.04, 2.74, 18.36], [-0.0, 5.94, 18.45], [-2.23, 3.56, 19.61], [-3.45, 1.99, 19.83], [3.45, 5.14, 19.83], [-3.24, 4.36, 21.24], [-1.22, 2.76, 21.24], [-0.0, 5.94, 21.45], [-2.23, 3.56, 22.62], [-3.27, 2.01, 22.71], [3.27, 5.11, 22.71], [-1.2, 2.75, 24.04], [-3.26, 4.4, 24.03], [2.23, 5.93, 24.02], [-4.46, 3.57, 25.21], [3.23, 5.12, 25.43], [-3.24, 1.99, 25.44], [-0.89, 2.62, 26.95], [-3.45, 4.45, 26.88], [2.14, 5.93, 27.02], [-4.42, 3.6, 28.17], [3.16, 5.11, 28.56], [-3.29, 2.16, 28.18], [0.39, 0.43, 40.97], [-5.55, 8.29, 40.22], [-1.67, 0.96, 39.51], [-5.56, 8.33, 37.94], [-1.68, 1.0, 37.15], [-8.51, 5.06, 36.4], [-1.69, 1.0, 34.84], [-8.55, 5.08, 34.06], [-5.51, 8.17, 33.24], [0.36, 0.44, 31.7], [-5.39, 8.12, 30.9], [-1.58, 0.87, 30.22], [-2.29, 3.28, 40.97], [0.7, 6.39, 40.22], [-4.35, 3.81, 39.51], [0.69, 6.43, 37.94], [-4.36, 3.85, 37.15], [-2.26, 3.16, 36.4], [-4.36, 3.86, 34.85], [-2.25, 3.17, 34.12], [0.74, 6.28, 33.36], [-2.28, 3.24, 31.8], [0.79, 6.25, 31.11], [-4.31, 3.8, 30.51], [1.28, 4.23, 40.97], [-0.19, 2.59, 40.22], [-0.78, 4.76, 39.51], [-0.2, 2.63, 37.94], [-0.79, 4.8, 37.15], [1.31, 4.11, 36.4], [-0.76, 4.8, 34.84], [1.32, 4.09, 34.05], [-0.19, 2.5, 33.24], [1.38, 4.11, 31.66], [-0.26, 2.67, 30.9], [-0.86, 4.87, 30.25], [-4.97, 6.13, 40.97], [-6.44, 4.49, 40.22], [-7.02, 6.66, 39.51], [-6.45, 4.53, 37.94], [-7.04, 6.7, 37.15], [-4.94, 6.01, 36.4], [-7.05, 6.69, 34.82], [-4.96, 6.03, 34.11], [-6.44, 4.41, 33.35], [-4.94, 6.01, 31.75], [-6.52, 4.45, 31.09], [-7.07, 6.67, 30.23], [-1.4, 7.08, 40.97], [-2.87, 5.44, 40.22], [-3.45, 7.61, 39.51], [-2.88, 5.48, 37.94], [-3.46, 7.65, 37.15], [-1.37, 6.96, 36.4], [-3.48, 7.66, 34.83], [-1.35, 7.0, 34.12], [-2.84, 5.35, 33.46], [-1.31, 7.04, 31.79], [-2.81, 5.41, 31.26], [-3.29, 7.38, 30.23]], "relaxed_positions_A": [[-7.74, 4.62, 7.03], [-1.18, 7.25, 7.03], [-4.46, 5.94, 7.39], [-6.69, 3.56, 8.21], [-3.5, 6.83, 8.57], [-0.96, 5.04, 8.57], [-7.69, 4.4, 9.95], [-1.24, 7.47, 9.95], [-4.46, 5.94, 10.25], [-2.23, 8.31, 11.31], [-3.27, 6.77, 11.45], [-1.19, 5.1, 11.45], [-1.19, 7.49, 12.73], [-7.73, 4.39, 12.73], [-2.23, 5.94, 12.82], [-4.46, 8.31, 13.98], [-1.22, 5.14, 14.2], [-3.24, 6.74, 14.2], [-1.01, 7.51, 15.61], [-7.91, 4.36, 15.61], [-2.23, 5.94, 15.82], [-4.46, 8.31, 16.99], [-1.04, 5.11, 17.08], [-3.42, 6.76, 17.08], [-7.89, 4.39, 18.36], [-1.04, 7.49, 18.36], [-4.46, 5.94, 18.45], [-6.69, 3.56, 19.61], [-3.45, 6.74, 19.83], [-1.01, 5.14, 19.83], [-7.7, 4.36, 21.24], [-1.22, 7.51, 21.24], [-4.46, 5.94, 21.45], [-6.69, 3.56, 22.62], [-3.27, 6.76, 22.71], [-1.19, 5.11, 22.71], [-1.19, 7.48, 23.99], [-7.74, 4.37, 24.01], [-2.22, 5.94, 24.11], [-4.48, 8.31, 25.26], [-1.21, 5.12, 25.5], [-3.22, 6.77, 25.5], [-0.95, 7.46, 26.86], [-8.09, 4.47, 26.99], [-2.21, 5.95, 27.14], [-4.62, 8.34, 28.3], [-1.18, 4.96, 28.48], [-3.2, 6.97, 28.49], [1.18, 4.62, 7.03], [-5.64, 7.25, 7.03], [0.0, 1.19, 7.39], [2.23, 3.56, 8.21], [0.96, 2.09, 8.57], [-5.43, 5.04, 8.57], [1.24, 4.4, 9.95], [-5.7, 7.47, 9.95], [-0.0, 1.19, 10.25], [2.23, 3.56, 11.31], [1.19, 2.02, 11.45], [-5.65, 5.1, 11.45], [-5.66, 7.49, 12.73], [1.19, 4.39, 12.73], [-6.69, 5.94, 12.82], [0.0, 3.56, 13.98], [-5.68, 5.14, 14.2], [1.22, 1.99, 14.2], [-5.47, 7.51, 15.61], [1.01, 4.36, 15.61], [-6.69, 5.94, 15.82], [0.0, 3.56, 16.99], [-5.5, 5.11, 17.08], [1.04, 2.01, 17.08], [1.04, 4.39, 18.36], [-5.5, 7.49, 18.36], [0.0, 1.19, 18.45], [2.23, 3.56, 19.61], [1.01, 1.99, 19.83], [-5.47, 5.14, 19.83], [1.22, 4.36, 21.24], [-5.68, 7.51, 21.24], [0.0, 1.19, 21.45], [2.23, 3.56, 22.62], [1.19, 2.01, 22.71], [-5.66, 5.11, 22.71], [-5.64, 7.49, 24.0], [1.18, 4.37, 24.0], [-6.7, 5.94, 24.06], [0.0, 3.54, 25.27], [-5.69, 5.13, 25.43], [1.22, 1.99, 25.41], [-5.46, 7.51, 26.92], [0.96, 4.31, 26.98], [-6.68, 5.88, 27.05], [-0.0, 3.38, 28.3], [-5.61, 4.98, 28.15], [1.39, 2.11, 28.55], [-3.28, 4.62, 7.03], [-1.18, 2.5, 7.03], [0.0, 5.94, 7.39], [-2.23, 3.56, 8.21], [-3.5, 2.09, 8.57], [3.5, 5.04, 8.57], [-3.22, 4.4, 9.95], [-1.24, 2.72, 9.95], [-0.0, 5.94, 10.25], [-2.23, 3.56, 11.31], [-3.27, 2.02, 11.45], [3.27, 5.1, 11.45], [-1.19, 2.74, 12.73], [-3.27, 4.39, 12.73], [2.23, 5.94, 12.82], [-4.46, 3.56, 13.98], [3.24, 5.14, 14.2], [-3.24, 1.99, 14.2], [-1.01, 2.76, 15.61], [-3.45, 4.36, 15.61], [2.23, 5.94, 15.82], [-4.46, 3.56, 16.99], [3.42, 5.11, 17.08], [-3.42, 2.01, 17.08], [-3.42, 4.39, 18.36], [-1.04, 2.74, 18.36], [0.0, 5.94, 18.45], [-2.23, 3.56, 19.61], [-3.45, 1.99, 19.83], [3.45, 5.14, 19.83], [-3.24, 4.36, 21.24], [-1.22, 2.76, 21.24], [0.0, 5.94, 21.45], [-2.23, 3.56, 22.62], [-3.27, 2.01, 22.71], [3.27, 5.11, 22.71], [-1.19, 2.74, 24.01], [-3.26, 4.39, 24.0], [2.23, 5.93, 24.06], [-4.46, 3.56, 25.23], [3.22, 5.11, 25.41], [-3.24, 1.98, 25.43], [-0.89, 2.62, 26.93], [-3.46, 4.44, 26.85], [2.16, 5.9, 27.05], [-4.42, 3.59, 28.18], [3.18, 5.1, 28.56], [-3.3, 2.16, 28.15], [0.36, 0.57, 41.03], [-5.58, 8.42, 40.27], [-1.7, 1.09, 39.56], [-5.59, 8.46, 37.99], [-1.71, 1.13, 37.2], [-8.54, 5.19, 36.46], [-1.7, 1.06, 34.9], [-8.56, 5.16, 34.1], [-5.52, 8.23, 33.27], [0.38, 0.39, 31.74], [-5.42, 8.13, 30.93], [-1.59, 0.85, 30.26], [-2.32, 3.42, 41.03], [0.67, 6.52, 40.27], [-4.38, 3.94, 39.56], [0.66, 6.56, 37.99], [-4.39, 3.98, 37.2], [-2.29, 3.29, 36.46], [-4.36, 3.93, 34.9], [-2.25, 3.23, 34.16], [0.75, 6.34, 33.39], [-2.26, 3.2, 31.82], [0.79, 6.23, 31.13], [-4.3, 3.77, 30.54], [1.25, 4.37, 41.03], [-0.23, 2.73, 40.27], [-0.81, 4.89, 39.56], [-0.23, 2.76, 37.99], [-0.82, 4.93, 37.2], [1.28, 4.24, 36.46], [-0.77, 4.86, 34.89], [1.32, 4.14, 34.1], [-0.18, 2.57, 33.28], [1.37, 4.09, 31.72], [-0.23, 2.62, 30.92], [-0.84, 4.82, 30.3], [-5.0, 6.26, 41.03], [-6.47, 4.63, 40.27], [-7.05, 6.79, 39.56], [-6.48, 4.66, 37.99], [-7.07, 6.83, 37.2], [-4.97, 6.14, 36.46], [-7.05, 6.75, 34.89], [-4.95, 6.09, 34.14], [-6.45, 4.48, 33.38], [-4.93, 6.01, 31.78], [-6.48, 4.43, 31.12], [-7.05, 6.64, 30.26], [-1.43, 7.21, 41.03], [-2.9, 5.57, 40.27], [-3.48, 7.74, 39.56], [-2.91, 5.61, 37.99], [-3.5, 7.78, 37.2], [-1.4, 7.09, 36.46], [-3.48, 7.73, 34.88], [-1.35, 7.06, 34.16], [-2.84, 5.42, 33.47], [-1.32, 7.0, 31.83], [-2.81, 5.37, 31.25], [-3.31, 7.4, 30.29]], "largest_force_eV_per_A": 0.038}, "notes_on_the_results": {"warnings": ["The Fermi level has reached r²SCAN's own conduction band, whose carriers hold it back, so the barriers are less sure. The edges are read just behind the relaxed atoms."]}, "run_times": ["structure search with the learned potential PET-MAD and D3 (204 atoms): 505 s on 16 vCPUs (AMD EPYC).", "r²SCAN+rVV10 potentials and edges of a bulk crystal in our DFT code (24 atoms): 7 s on 16 vCPUs (AMD EPYC).", "HSE06 band edges of a bulk crystal in our DFT code (24 atoms): 12 s on 60 vCPUs (AMD EPYC).", "r²SCAN+rVV10 relaxation of a slab in our DFT code, 3 runs (60 to 204 atoms): 76 to 637 s each on 16 vCPUs (AMD EPYC, Intel Xeon).", "r²SCAN+rVV10 single point of a slab in our DFT code (204 atoms): 280 s on 60 vCPUs (Intel Xeon).", "r²SCAN+rVV10 single point of a slab in our DFT code, 2 runs (60 to 144 atoms): 66 to 103 s each on 16 vCPUs (AMD EPYC)."]}